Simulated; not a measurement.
{"material": "P4/nmm HfSiS(001) on R3m Sb₂TeSe₂(0001)", "family": "metals on semiconductors and insulators", "design": {"substrate": "Sb2TeSe2", "film": "HfSiS", "fit": 1}, "method": "One abrupt interface between two stoichiometric slabs in vacuum, at 0 K, with the film strained to the substrate. Indices are on the axes of each space group's standard setting. Each crystal was relaxed beforehand in r²SCAN+rVV10 in VASP. The learned potential PET-MAD ranked its faces and endings, and with D3 chose the arrangement, and but for magnetic metals and some other magnets set the film's thinning and inner displacements and each slab's far face, which DFT holds as they are. r²SCAN+rVV10 in our DFT code (PAW, 480 eV, dipole correction) relaxed up to 6 Å on each side of the interface, and the same atoms of each slab alone, for up to three pairs of endings. The values are those of the pair with the highest work of separation less the cost of its two cuts, which is the potential's less what the bare slabs gain in DFT. Band edges are those of the unstrained bulk crystals in HSE06, plus any spin–orbit shift, lined up by the atoms' potentials in each slab's middle, and followed to the interface along any field there. The spin–orbit shifts of Sb₂TeSe₂ are HSE06's own, on that build. They're how far the whole zone's edges move, against the mean potential, when the coupling is turned on. A bare slab's levels follow its field only until a band edge reaches the Fermi level, but the dipole follows it all the way, as the joined cell's levels do.", "check_against_measurements": {"summary": "The barriers were compared with published measurements on 249 pairs, whatever face was measured and with a pair's two barriers related by its measured gap, and were 0.45 eV off for electrons and 0.53 for holes (root mean square), with the largest misses on wide gaps. Their differences between two substrates under one metal beat predicting none, though for electrons only narrowly without the gaps of over 5 eV, but those between two metals on one substrate didn't: they were 0.44 eV off against 0.38, though 70% of those measured at 0.2 eV or more had the right sign. The works were compared with those of 62 pairs, mostly from liquid drops on ceramics or glass and then raised by 28% (the median by which the solid metals' calculated surface energies exceed their liquids' measured surface tensions), and were 0.76 J/m² too high on average, most of all on nitrides, SiC and diamond, and their differences were worse than predicting none (1.04 against 0.54 J/m²). The dipole is unchecked. Where two metals' barriers were calculated to differ by 0.65 eV or more, the measured difference was typically a third of that, so a ranking of metals is the calculation's, and may not hold in real contacts. The 25 electron barriers that were calculated at 0.6 eV or less, with 1.5 eV or more for holes, were 0.5 eV too low on average. About a fifth of the library was added after this comparison: most of its magnets, ordered alloys and semimetals, every crystal of over 24 atoms, and those with Pr, Nd or a noble gas. Eleven electron barriers with those metals, seven of them Cr's, were then 0.77 eV off, or 0.43 without Cr on BN, which was 2.2 eV too low. Three more were stopped unfinished.", "properties": {"electron barrier": {"bar": "missed, with an error in a change of substrate of 0.63 eV, against a bar of 0.40 and 1.31 for predicting no change", "least_change_taken_as_resolved": "0.65 eV"}, "hole barrier": {"bar": "missed, with an error in a change of substrate of 0.80 eV, against a bar of 0.40 and 1.71 for predicting no change", "least_change_taken_as_resolved": "0.8 eV"}}, "failed": {"a barrier's change between two metals on one substrate": "an error of 0.44 eV, against a bar of 0.40 and 0.38 for predicting no change", "work of separation": "an error in a change of 1.04 J/m², against a bar of 0.45 and 0.54 for predicting no change"}}, "known_limit": "Against measurements of liquid metals on crystals with a gap, this method's works of separation did worse than predicting no change. They are those of ideal, clean faces, and can be many times the measured ones, above all on diamond, SiC and nitrides. Our DFT code often warns that a k-mesh, which is shifted off Γ, lacks the crystal's symmetry. For 107 bulk crystals with that warning, the HSE06 gaps were within 0.1 eV of VASP's. Its effect on the slabs is untested.", "warnings": ["Nothing tests how far the two crystals would react in time, or whether this interface could be grown. Other faces, endings or oxygen contents can give very different values."], "caution": "Some of these results are doubtful; see the notes after them.", "substrate": {"formula": "Sb2TeSe2", "space_group": "R3m", "lattice_lengths_A": [4.113, 4.113, 29.757], "face": "(0001)", "cells_in_the_ending": 1, "outer_planes_before_relaxing": "Te, Sb at 1.8 Å", "on_the_relaxed_bare_face": "each element's outermost atom lies at a depth of 0.0 Å for Te, 1.8 Å for Sb and 3.6 Å for Se", "hse06_gap_eV": 0.33, "r2scan_rvv10_gap_without_spin_orbit_coupling_eV": 0.57, "spin_orbit_coupling_included": true, "bare_ionisation_energy_eV": null, "bare_electron_affinity_eV": null}, "film": {"formula": "HfSiS", "space_group": "P4/nmm", "lattice_lengths_A": [3.515, 3.515, 7.999], "face": "(001)", "cells_in_the_ending": 1, "outer_planes_before_relaxing": "S, Hf at 0.9 Å", "on_the_relaxed_bare_face": "each element's outermost atom lies at a depth of 0.0 Å for S, 1.0 Å for Hf and 3.1 Å for Si", "note": "The lattice lengths are the unstrained crystal's, and the bare levels the strained film's.", "bare_work_function_eV": 4.72}, "fit": "6 cells of HfSiS(001) on 5 of Sb₂TeSe₂(0001), with [010] along [10-10], in 73.3 Å² and 147 atoms; the film is strained by +1.4% and −2.5% in the plane and +0.7% along its normal", "values": {"electron_barrier_eV": null, "hole_barrier_eV": null, "work_of_separation_J_per_m2": 0.34, "shortest_distance_across_A": 3.65, "interface_dipole_eV": null}, "standard_errors": {"electron_barrier_eV": null, "hole_barrier_eV": null, "interface_dipole_eV": null}, "definitions": {"electron_barrier_eV": "The substrate's conduction edge less the Fermi level.", "hole_barrier_eV": "The Fermi level less the substrate's valence edge.", "work_of_separation_J_per_m2": "The energy to part the interface into two relaxed slabs, with the film still strained.", "shortest_distance_across_A": "The shortest distance between an atom of the substrate and one of the film.", "interface_dipole_eV": "How far joining raises the film's levels against the substrate's, from where a common vacuum level puts them.", "standard_errors": "Rough allowances for tied endings, a field in a slab, charge in r²SCAN's bands or a semimetal's gap on the k-mesh. They aren't statistical, and leave out the method's own error."}, "search": ["the learned potential PET-MAD, with D3's dispersion, relaxed 32 placings, and has a work of separation of 0.31 J/m² for this one", "Sb₂TeSe₂ ends, before relaxing and in one cell of its face, in Te, Sb at 1.8 Å", "HfSiS ends, before relaxing and in one cell of its face, in S, Hf at 0.9 Å"], "other_endings": [], "bonding": "shortest distance across 3.65 Å (S–Te, the film's atom first); contacts within 1.17 times their covalent radii and 0.7 Å of both atoms' shortest: none", "structure": {"cell_A": [[0.0, 7.125, 0.0], [-10.284, -3.562, 0.0], [0.0, 0.0, 57.6]], "symbols": "Se Sb Se Sb Te Se Sb Se Sb Te Se Sb Se Sb Te Se Sb Se Sb Te Se Sb Se Sb Te Se Sb Se Sb Te Se Sb Se Sb Te Se Sb Se Sb Te Se Sb Se Sb Te Se Sb Se Sb Te Se Sb Se Sb Te Se Sb Se Sb Te Se Sb Se Sb Te Se Sb Se Sb Te Se Sb Se Sb Te S Hf Si Si Hf S S Hf Si Si Hf S S Hf Si Si Hf S S Hf Si Si Hf S S Hf Si Si Hf S S Hf Si Si Hf S S Hf Si Si Hf S S Hf Si Si Hf S S Hf Si Si Hf S S Hf Si Si Hf S S Hf Si Si Hf S S Hf Si Si Hf S", "substrate_atoms": 75, "positions_from_the_learned_potential_A": [[-8.22, 2.37, 6.71], [-6.17, 3.56, 8.2], [-6.16, 1.19, 10.03], [-8.23, 2.37, 11.88], [-8.23, 0.0, 13.65], [-6.17, 1.19, 16.64], [-8.23, 2.37, 18.15], [-8.23, 0.0, 19.95], [-6.17, 1.19, 21.8], [-8.23, 2.37, 23.57], [-8.23, 0.0, 26.56], [-6.17, 1.19, 28.07], [-8.23, 2.39, 29.88], [-4.12, -0.02, 31.73], [-6.2, 1.18, 33.48], [-4.11, 2.37, 6.71], [-2.05, 3.56, 8.2], [-2.05, 1.19, 10.03], [-4.11, 2.37, 11.88], [-4.11, 0.0, 13.65], [-2.06, 1.19, 16.64], [-4.11, 2.37, 18.15], [-4.11, 0.0, 19.95], [-2.06, 1.19, 21.8], [-4.11, 2.37, 23.57], [-4.11, 0.0, 26.56], [-2.06, 1.19, 28.07], [-4.11, 2.37, 29.87], [-0.01, 7.1, 31.73], [-2.08, 1.18, 33.46], [-6.17, -1.19, 6.71], [-4.11, -0.0, 8.2], [-4.11, 4.75, 10.03], [-6.17, -1.19, 11.88], [-6.17, 3.56, 13.65], [-4.11, 4.75, 16.64], [-6.17, -1.19, 18.15], [-6.17, 3.56, 19.95], [-4.11, 4.75, 21.8], [-6.17, -1.19, 23.57], [-6.17, 3.56, 26.56], [-4.11, 4.75, 28.07], [-6.18, -1.19, 29.87], [-2.06, 3.55, 31.74], [-4.09, 4.74, 33.49], [-10.28, -1.19, 6.71], [-8.22, -0.0, 8.2], [-8.22, -2.37, 10.03], [-10.28, -1.19, 11.88], [-10.28, 3.56, 13.65], [-8.23, -2.37, 16.64], [-0.0, 2.37, 18.15], [-10.28, -3.56, 19.95], [-8.23, -2.37, 21.8], [-10.28, -1.19, 23.57], [-10.28, -3.56, 26.56], [-8.23, -2.37, 28.07], [-0.0, 2.36, 29.86], [-6.18, 3.55, 31.73], [-8.21, -2.38, 33.46], [-2.05, 5.94, 6.71], [-10.28, 3.56, 8.2], [-10.28, 1.19, 10.03], [-2.06, 5.94, 11.88], [-2.06, 3.56, 13.65], [-10.28, 1.19, 16.64], [-2.06, 5.94, 18.15], [-2.06, 3.56, 19.95], [-10.28, 1.19, 21.8], [-2.06, 5.94, 23.57], [-2.06, 3.56, 26.56], [-0.0, 4.75, 28.07], [-2.06, 5.95, 29.88], [-8.24, -0.01, 31.74], [-0.01, 4.74, 33.5], [-0.0, 1.17, 50.89], [-8.57, -0.61, 49.9], [-8.57, -2.39, 47.79], [-0.01, 2.95, 47.77], [-0.0, 1.17, 45.65], [-8.57, -0.61, 44.75], [-0.0, 1.17, 42.8], [-8.57, -0.61, 41.9], [-8.58, -2.39, 39.78], [-0.01, 2.95, 39.76], [-0.0, 1.17, 37.65], [-8.58, -0.61, 36.66], [-0.0, 4.73, 50.89], [-8.57, 2.95, 49.9], [-8.57, 1.17, 47.79], [-0.01, 6.51, 47.77], [-0.0, 4.73, 45.65], [-8.57, 2.95, 44.75], [-0.0, 4.73, 42.8], [-8.57, 2.95, 41.9], [-8.58, 1.17, 39.77], [-0.01, 6.51, 39.76], [-0.0, 4.73, 37.64], [-8.57, 2.95, 36.66], [-3.43, 1.17, 50.89], [-1.72, 2.95, 49.9], [-1.72, 1.17, 47.79], [-3.43, 2.95, 47.77], [-3.43, 1.17, 45.65], [-1.72, 2.95, 44.75], [-3.43, 1.17, 42.8], [-1.72, 2.95, 41.9], [-1.72, 1.17, 39.77], [-3.44, 2.95, 39.76], [-3.43, 1.17, 37.65], [-1.72, 2.96, 36.66], [-3.43, 4.73, 50.89], [-1.72, 6.51, 49.9], [-1.72, 4.73, 47.79], [-3.43, -0.61, 47.77], [-3.43, 4.73, 45.65], [-1.72, 6.51, 44.75], [-3.43, 4.73, 42.8], [-1.72, 6.51, 41.9], [-1.72, 4.73, 39.77], [-3.44, -0.61, 39.76], [-3.43, 4.73, 37.64], [-1.72, 6.51, 36.66], [-6.86, 1.17, 50.89], [-5.15, 2.95, 49.9], [-5.15, 1.17, 47.79], [-6.86, 2.95, 47.77], [-6.86, 1.17, 45.65], [-5.15, 2.95, 44.75], [-6.86, 1.17, 42.8], [-5.15, 2.95, 41.9], [-5.15, 1.17, 39.77], [-6.86, 2.95, 39.76], [-6.86, 1.17, 37.64], [-5.14, 2.95, 36.66], [-6.86, 4.73, 50.89], [-5.15, -0.61, 49.9], [-5.15, 4.73, 47.79], [-6.86, -0.61, 47.77], [-6.86, 4.73, 45.65], [-5.15, -0.61, 44.75], [-6.86, 4.73, 42.8], [-5.15, -0.61, 41.9], [-5.15, 4.73, 39.78], [-6.86, -0.61, 39.76], [-6.86, 4.73, 37.65], [-5.15, -0.61, 36.66]], "relaxed_positions_A": [[-8.22, 2.37, 6.71], [-6.17, 3.56, 8.2], [-6.16, 1.19, 10.03], [-8.23, 2.37, 11.88], [-8.23, 0.0, 13.65], [-6.17, 1.19, 16.64], [-8.23, 2.37, 18.15], [-8.23, 0.0, 19.95], [-6.17, 1.19, 21.8], [-8.23, 2.37, 23.57], [-8.23, 0.0, 26.56], [-6.17, 1.19, 28.07], [-8.22, 2.39, 29.9], [-4.11, -0.02, 31.72], [-6.19, 1.18, 33.5], [-4.11, 2.37, 6.71], [-2.05, 3.56, 8.2], [-2.05, 1.19, 10.03], [-4.11, 2.37, 11.88], [-4.11, 0.0, 13.65], [-2.06, 1.19, 16.64], [-4.11, 2.37, 18.15], [-4.11, 0.0, 19.95], [-2.06, 1.19, 21.8], [-4.11, 2.37, 23.57], [-4.11, 0.0, 26.56], [-2.06, 1.19, 28.07], [-4.11, 2.37, 29.89], [-0.0, 7.1, 31.71], [-2.07, 1.18, 33.48], [-6.17, -1.19, 6.71], [-4.11, -0.0, 8.2], [-4.11, 4.75, 10.03], [-6.17, -1.19, 11.88], [-6.17, 3.56, 13.65], [-4.11, 4.75, 16.64], [-6.17, -1.19, 18.15], [-6.17, 3.56, 19.95], [-4.11, 4.75, 21.8], [-6.17, -1.19, 23.57], [-6.17, 3.56, 26.56], [-4.11, 4.75, 28.07], [-6.18, -1.19, 29.89], [-2.06, 3.55, 31.74], [-4.09, 4.74, 33.5], [-10.28, -1.19, 6.71], [-8.22, -0.0, 8.2], [-8.22, -2.37, 10.03], [-10.28, -1.19, 11.88], [-10.28, 3.56, 13.65], [-8.23, -2.37, 16.64], [0.0, 2.37, 18.15], [-10.28, -3.56, 19.95], [-8.23, -2.37, 21.8], [-10.28, -1.19, 23.57], [-10.28, -3.56, 26.56], [-8.23, -2.37, 28.07], [-0.0, 2.36, 29.88], [-6.17, 3.54, 31.72], [-8.21, -2.38, 33.48], [-2.05, 5.94, 6.71], [-10.28, 3.56, 8.2], [-10.28, 1.19, 10.03], [-2.06, 5.94, 11.88], [-2.06, 3.56, 13.65], [-10.28, 1.19, 16.64], [-2.06, 5.94, 18.15], [-2.06, 3.56, 19.95], [-10.28, 1.19, 21.8], [-2.06, 5.94, 23.57], [-2.06, 3.56, 26.56], [0.0, 4.75, 28.07], [-2.06, 5.95, 29.9], [-8.23, -0.02, 31.74], [-0.0, 4.74, 33.51], [-0.01, 1.17, 50.92], [-8.57, -0.61, 49.94], [-8.58, -2.39, 47.82], [-0.01, 2.95, 47.81], [-0.01, 1.17, 45.68], [-8.58, -0.61, 44.78], [-0.01, 1.17, 42.83], [-8.58, -0.61, 41.93], [-8.57, -2.39, 39.79], [-0.01, 2.95, 39.77], [-0.0, 1.17, 37.65], [-8.58, -0.61, 36.66], [-0.01, 4.73, 50.92], [-8.57, 2.95, 49.94], [-8.58, 1.17, 47.82], [-0.01, 6.51, 47.81], [-0.01, 4.73, 45.68], [-8.58, 2.95, 44.78], [-0.01, 4.73, 42.83], [-8.58, 2.95, 41.93], [-8.58, 1.17, 39.79], [-0.01, 6.51, 39.77], [-0.01, 4.73, 37.64], [-8.58, 2.95, 36.65], [-3.43, 1.17, 50.92], [-1.72, 2.95, 49.94], [-1.72, 1.17, 47.82], [-3.44, 2.95, 47.81], [-3.43, 1.17, 45.68], [-1.72, 2.95, 44.78], [-3.43, 1.17, 42.83], [-1.72, 2.95, 41.93], [-1.72, 1.17, 39.79], [-3.43, 2.95, 39.77], [-3.44, 1.17, 37.65], [-1.72, 2.96, 36.66], [-3.43, 4.73, 50.92], [-1.72, 6.52, 49.94], [-1.72, 4.74, 47.82], [-3.44, -0.61, 47.81], [-3.43, 4.73, 45.68], [-1.72, 6.51, 44.78], [-3.43, 4.73, 42.83], [-1.72, 6.51, 41.93], [-1.72, 4.73, 39.79], [-3.43, -0.61, 39.77], [-3.43, 4.73, 37.64], [-1.72, 6.51, 36.65], [-6.86, 1.17, 50.92], [-5.15, 2.95, 49.94], [-5.15, 1.17, 47.82], [-6.86, 2.95, 47.81], [-6.86, 1.17, 45.68], [-5.15, 2.95, 44.78], [-6.86, 1.17, 42.83], [-5.15, 2.95, 41.93], [-5.15, 1.17, 39.79], [-6.86, 2.95, 39.77], [-6.86, 1.17, 37.64], [-5.15, 2.95, 36.65], [-6.86, 4.73, 50.92], [-5.15, -0.61, 49.94], [-5.15, 4.74, 47.82], [-6.86, -0.61, 47.81], [-6.86, 4.73, 45.68], [-5.15, -0.61, 44.78], [-6.86, 4.73, 42.83], [-5.15, -0.61, 41.93], [-5.15, 4.73, 39.79], [-6.86, -0.61, 39.77], [-6.86, 4.73, 37.65], [-5.15, -0.61, 36.65]], "largest_force_eV_per_A": 0.022}, "notes_on_the_results": {"warnings": ["The slab of Sb₂TeSe₂ carries a field. The values are less sure for that.", "In the slab of Sb₂TeSe₂, the elements' potentials have shifted from the bulk's by amounts that differ by 0.32 eV, and their mean places its edges.", "Alone, the slab of Sb₂TeSe₂ has states deep in its gap, as a face that isn't fully reconstructed does. Its bare levels, the dipole and the work may therefore be far from a real surface's, and so may the line-up where the crystals hardly bond.", "Spin–orbit coupling may close or invert Sb₂TeSe₂'s gap, so its edges may be out by a few tenths of an eV.", "HfSiS has few states at its Fermi level, which its faces, strain or doping can therefore move, and it's calculated without spin–orbit coupling.", "The comparison with measurements had no search of the whole zone, and took every spin–orbit shift from r²SCAN, so it doesn't test how the edges of Sb₂TeSe₂ are found here."], "why_null": "Values of bare_ionisation_energy_eV, bare_electron_affinity_eV, electron_barrier_eV, hole_barrier_eV and interface_dipole_eV that aren't known to be sound are left out."}, "run_times": ["structure search with the learned potential PET-MAD and D3 (147 atoms): 175 s on 16 vCPUs (AMD EPYC).", "r²SCAN+rVV10 potentials and edges of a bulk crystal in our DFT code (5 atoms): 6 s on 16 vCPUs (AMD EPYC).", "HSE06 band edges of a bulk crystal in our DFT code (5 atoms): 21 s on 16 vCPUs (Intel Xeon).", "r²SCAN+rVV10 relaxation of a slab in our DFT code, 3 runs (72 to 147 atoms): 38 to 584 s each on 16 vCPUs (AMD EPYC, Intel Xeon).", "r²SCAN+rVV10 single point of a slab in our DFT code (147 atoms): 494 s on 60 vCPUs (AMD EPYC).", "r²SCAN+rVV10 single point of a slab in our DFT code, 2 runs (72 to 75 atoms): 77 to 290 s each on 16 vCPUs (AMD EPYC).", "HSE06 band edges of Sb₂TeSe₂, at listed points and over the zone, in our DFT code (5 atoms): 22 s on 16 vCPUs (Intel Xeon).", "HSE06 band edges of Sb₂TeSe₂ over the zone, without and with spin–orbit coupling, each started from r²SCAN, in our DFT code (5 atoms): 251 s on 16 vCPUs (Intel Xeon)."]}